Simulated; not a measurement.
{"material": "amorphous Si₆₁Ta₁₈Al₁₆Ti₅ oxide", "family": "silicate, aluminate and oxynitride glasses", "design": {"Al": 16, "Mg": 0, "Sr": 0, "La": 0, "Y": 0, "Sc": 0, "Ta": 18, "Ti": 5, "nitrogen": 0}, "nominal_atomic_percent": {"Si": 20.27, "Ta": 5.98, "Al": 5.32, "Ti": 1.66, "O": 66.78}, "method": "One small cell of this glass, which a learned potential quenched from the melt. r²SCAN in the DFT code relaxed the atoms without spin, in a cell whose volume the potential had set, and HSE06 was run on the result. A gap lies between a cell's highest filled and lowest empty levels at Γ, so tail and defect states count. The formation energy is from the elements' crystals and O₂ and N₂ molecules, with no correction. The quench is many orders of magnitude faster than any real melt's, and the glass has no hydrogen or pores, so a deposited film may be denser or lighter. This composition may crystallise or unmix when it is really melted.", "check_against_measurements": "None of these values has been checked against measurements.", "atoms_in_the_cell": {"Al": 5, "O": 54, "Si": 16, "Ta": 5, "Ti": 1}, "shows_crystalline_order": false, "formation_energy_ev_per_atom": -2.957, "r2scan_gap_ev": 3.713, "hse06_gap_ev": 5.021, "relaxation": {"converged": true, "steps": 10, "energy_change_ev": -0.173, "largest_force_left_ev_per_angstrom": 0.04}, "structure_from_the_learned_potential": {"cubic_cell_side_angstrom": 10.796, "positions_angstrom": {"Al": [[5.627, 9.889, 6.486], [1.857, 6.93, 2.848], [8.075, 3.34, 8.845], [1.066, 9.508, 4.231], [3.472, 0.346, 10.677]], "O": [[0.27, 1.434, 7.306], [2.023, 10.097, 10.669], [4.608, 4.344, 6.383], [4.988, 5.296, 0.6], [5.953, 6.514, 4.334], [1.091, 7.454, 6.985], [5.165, 8.76, 2.89], [4.556, 8.892, 5.631], [7.06, 3.84, 7.544], [10.364, 5.832, 5.695], [5.101, 4.254, 2.97], [3.413, 6.337, 5.244], [5.43, 5.301, 8.82], [9.867, 0.128, 0.649], [5.585, 8.122, 0.328], [1.012, 2.272, 1.851], [1.618, 10.117, 7.96], [7.062, 3.839, 10.377], [9.175, 2.827, 1.298], [5.347, 0.716, 6.801], [10.659, 8.395, 4.847], [8.753, 1.788, 8.689], [0.962, 5.615, 3.501], [7.674, 3.616, 4.512], [1.113, 3.676, 10.389], [8.045, 8.784, 9.199], [2.408, 8.358, 3.81], [9.145, 1.49, 3.588], [4.794, 2.746, 8.408], [1.452, 10.752, 5.381], [9.181, 8.148, 1.026], [0.101, 8.856, 9.812], [2.461, 7.912, 9.107], [7.384, 6.241, 10.611], [8.836, 1.879, 6.097], [0.664, 5.966, 9.124], [9.26, 10.364, 7.405], [2.798, 4.173, 1.561], [10.368, 3.529, 4.55], [9.414, 4.311, 9.508], [7.096, 9.751, 1.263], [3.557, 6.418, 2.557], [1.098, 7.765, 1.537], [0.365, 10.261, 2.696], [4.513, 10.554, 1.1], [7.735, 5.196, 2.315], [7.042, 9.095, 6.841], [10.27, 5.422, 0.697], [2.857, 1.465, 7.106], [4.18, 0.253, 9.092], [2.84, 5.636, 7.737], [3.021, 1.964, 0.161], [1.851, 4.321, 5.653], [9.274, 7.761, 7.069]], "Si": [[1.549, 0.527, 6.875], [2.022, 3.005, 0.775], [4.28, 1.294, 7.882], [8.991, 2.676, 4.721], [8.431, 9.014, 7.606], [9.472, 1.165, 7.406], [0.515, 4.832, 4.817], [5.488, 9.37, 1.441], [1.6, 9.284, 9.316], [10.527, 7.405, 6.094], [0.077, 4.843, 10.063], [5.483, 4.045, 7.731], [6.1, 5.231, 10.265], [1.779, 6.723, 8.239], [3.163, 5.11, 6.234], [4.108, 5.011, 1.926]], "Ta": [[7.527, 8.253, 0.089], [8.614, 4.526, 0.825], [10.229, 1.276, 2.052], [0.007, 9.13, 0.916], [4.36, 7.676, 4.252]], "Ti": [[6.605, 4.911, 3.762]]}}, "structure_relaxed_by_dft": {"cubic_cell_side_angstrom": 10.796, "positions_angstrom": {"Al": [[5.681, 9.935, 6.377], [1.834, 6.929, 2.842], [8.084, 3.33, 8.854], [1.097, 9.503, 4.249], [3.45, 0.327, 10.695]], "O": [[0.297, 1.476, 7.293], [1.965, 10.099, 10.677], [4.597, 4.346, 6.426], [4.999, 5.256, 0.642], [5.948, 6.479, 4.31], [1.088, 7.458, 7.014], [5.201, 8.67, 2.812], [4.598, 8.962, 5.522], [7.041, 3.801, 7.568], [10.371, 5.824, 5.718], [5.069, 4.222, 3.009], [3.457, 6.394, 5.32], [5.401, 5.261, 8.859], [9.85, 0.156, 0.695], [5.583, 8.151, 0.205], [1.001, 2.256, 1.84], [1.611, 10.132, 7.951], [7.081, 3.843, 10.389], [9.174, 2.826, 1.359], [5.385, 0.709, 6.854], [10.697, 8.38, 4.856], [8.799, 1.791, 8.711], [0.962, 5.614, 3.513], [7.702, 3.627, 4.519], [1.109, 3.676, 10.39], [7.956, 8.863, 9.103], [2.431, 8.352, 3.789], [9.153, 1.469, 3.624], [4.783, 2.715, 8.451], [1.461, 10.76, 5.377], [9.175, 8.208, 0.976], [0.079, 8.864, 9.78], [2.453, 7.928, 9.135], [7.352, 6.274, 10.59], [8.833, 1.912, 6.127], [0.648, 5.99, 9.171], [9.322, 10.379, 7.375], [2.776, 4.162, 1.573], [10.394, 3.52, 4.567], [9.401, 4.313, 9.558], [7.074, 9.728, 1.186], [3.54, 6.395, 2.562], [1.042, 7.787, 1.548], [0.399, 10.277, 2.704], [4.473, 10.519, 1.126], [7.664, 5.186, 2.286], [7.113, 9.14, 6.663], [10.257, 5.392, 0.742], [2.885, 1.452, 7.099], [4.144, 0.214, 9.111], [2.821, 5.629, 7.776], [3.016, 1.957, 0.165], [1.873, 4.355, 5.663], [9.283, 7.763, 7.071]], "Si": [[1.564, 0.55, 6.866], [2.012, 2.994, 0.765], [4.284, 1.263, 7.907], [9.005, 2.683, 4.738], [8.442, 9.05, 7.53], [9.507, 1.188, 7.411], [0.527, 4.833, 4.837], [5.475, 9.337, 1.367], [1.587, 9.301, 9.298], [10.536, 7.395, 6.106], [0.061, 4.851, 10.095], [5.463, 4.014, 7.769], [6.099, 5.226, 10.295], [1.773, 6.735, 8.273], [3.169, 5.136, 6.265], [4.093, 4.985, 1.951]], "Ta": [[7.521, 8.269, 10.796], [8.605, 4.473, 0.847], [10.274, 1.225, 2.124], [0.008, 9.153, 0.874], [4.365, 7.679, 4.214]], "Ti": [[6.582, 4.878, 3.762]]}}, "run_times": ["a learned potential's quench at 7 K/ps in LAMMPS, 4 melts to a run, 4 runs (398 to 403 atoms): 3,275 to 3,586 s each on 4 vCPUs (AMD EPYC).", "a learned potential's quench of 6 small cells in LAMMPS (81 atoms): 210 s on 4 vCPUs (AMD EPYC).", "r²SCAN relaxation, 6 runs (78 to 81 atoms): 35 to 76 s each on 16 vCPUs (Intel Xeon).", "r²SCAN single point, 6 runs (78 to 81 atoms): 9 to 23 s each on 16 vCPUs (Intel Xeon).", "HSE06 single point, 6 runs (78 to 81 atoms): 20 to 34 s each on 16 vCPUs (Intel Xeon)."]}